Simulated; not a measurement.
{"formula": "MgPt3(SO4)6", "space_group": "R3", "property": "phonon spectrum", "method": {"name": "harmonic phonons by finite displacements in r²SCAN", "program": "The DFT code for the forces and phonopy 4.13 for the interpolation, with our own scripts for the force constants and sums", "known_error": "In our tests of r²SCAN on magnetic insulators, mostly with a U, the highest optical frequency at Γ, without any longitudinal shift, was typically 1% from the measured one and at worst 35% (17 crystals), and the entropy, which lacks the spins' part, up to 22% too low (4)."}, "notes": ["The force constants are from frozen waves at 4 distinct wavevectors, on a superlattice that is at least 16 Å across.", "The LO–TO splitting is from Born charges and ε∞ found by perturbation theory with PBEsol+U, on the crystal as relaxed in PBEsol+U, with a U of 2.5 eV on Pt, so the longitudinal modes and the highest frequency are less sure than the rest.", "The optical frequencies at Γ are without the shift of the longitudinal modes.", "The sums over the modes are given whether or not the crystal survives to each temperature, and leave out anharmonicity, thermal expansion and the spins' part.", "An instability between the calculated wavevectors could be missed, as could a weak one to a uniform strain.", "The Debye temperature is that of a Debye spectrum with the same mean frequency, and can lie far from the usual one, which rests on the sound waves.", "The dispersion's lines are in the reciprocal axes of the conventional cell, and run from Γ up to the wave that doubles the primitive cell. A point with * is interpolated, which is least sure for the lowest branches, and can make a real mode imaginary. At ζ = 0 the longitudinal modes have their shift for that direction. Only the lowest and the highest modes are listed, and … stands for the rest.", "Wavevectors q are in the reciprocal axes of the conventional cell.", "The values leave out spin–orbit coupling.", "The remaining notes are on the crystal's structure and ground state.", "With spin–orbit coupling a gap in r²SCAN is usually too narrow, so it needn't be nearer the real one than the gap without.", "The magnetic orders were compared without spin–orbit coupling, which is strong on Pt, and can change which is lowest.", "r²SCAN can choose the wrong magnetic order, or give one to a crystal that really has none."], "caution": "The crystal's structure or ground state is in some doubt; see the notes after the results.", "values": {"has_imaginary_modes": false, "highest_frequency_cm-1": 1314, "optical_frequencies_at_gamma_cm-1": [72, 72, 74, 87, 88, 88, 110, 110, 112, 128, 128, 135, 135, 154, 154, 156, 160, 171, 171, 172, 187, 187, 192, 201, 205, 205, 233, 233, 235, 252, 267, 267, 272, 275, 275, 286, 292, 296, 296, 307, 309, 309, 330, 330, 331, 409, 409, 420, 429, 429, 431, 499, 503, 503, 527, 527, 531, 566, 566, 576, 576, 576, 588, 591, 591, 596, 600, 600, 605, 655, 655, 658, 676, 676, 676, 900, 907, 907, 931, 931, 934, 978, 978, 979, 1005, 1005, 1061, 1122, 1122, 1124, 1135, 1135, 1186, 1235, 1235, 1251, 1251, 1266, 1307], "highest_longitudinal_frequency_at_gamma_cm-1": 1314, "frequencies_at_zone_boundary_cm-1": {"q = (1/2, 0, 1/2)": [46, 54, 63, 64, 68, 74, 82, 89, 93, 99, 110, 116, 120, 127, 137, 140, 143, 151, 161, 165, 170, 173, 178, 181, 189, 193, 198, 204, 210, 215, 228, 233, 240, 255, 266, 272, 281, 283, 285, 290, 297, 298, 314, 320, 322, 325, 339, 343, 410, 413, 416, 427, 429, 430, 498, 502, 507, 524, 529, 533, 568, 568, 575, 579, 582, 587, 589, 591, 596, 597, 602, 606, 649, 655, 663, 669, 682, 684, 899, 904, 921, 931, 935, 948, 972, 979, 993, 1008, 1037, 1046, 1121, 1123, 1136, 1140, 1153, 1171, 1235, 1244, 1253, 1264, 1267, 1303], "q = (0, 0, 3/2)": [48, 52, 52, 65, 65, 71, 77, 77, 82, 101, 101, 115, 115, 129, 144, 144, 149, 152, 152, 166, 168, 174, 174, 194, 194, 196, 201, 207, 207, 226, 227, 227, 242, 255, 255, 269, 284, 284, 292, 292, 293, 307, 316, 316, 321, 332, 332, 347, 411, 411, 420, 428, 428, 431, 499, 503, 503, 527, 527, 531, 567, 567, 578, 578, 578, 591, 591, 591, 596, 597, 597, 607, 657, 657, 661, 674, 675, 675, 900, 904, 904, 933, 933, 966, 978, 979, 979, 1004, 1004, 1065, 1123, 1123, 1135, 1135, 1179, 1189, 1237, 1237, 1249, 1249, 1267, 1312], "q = (0, 1/2, 1)": [48, 54, 61, 64, 67, 77, 78, 82, 93, 95, 108, 113, 117, 130, 134, 135, 150, 155, 158, 164, 170, 174, 177, 182, 189, 193, 200, 203, 213, 222, 233, 244, 246, 270, 275, 276, 279, 281, 284, 287, 291, 296, 309, 312, 315, 322, 328, 336, 410, 413, 416, 426, 429, 430, 499, 503, 507, 523, 530, 533, 567, 569, 575, 580, 582, 586, 590, 594, 595, 598, 600, 605, 648, 655, 664, 670, 681, 683, 899, 909, 914, 929, 938, 946, 970, 982, 992, 1007, 1031, 1044, 1123, 1131, 1136, 1144, 1147, 1169, 1234, 1247, 1251, 1261, 1270, 1307]}, "dispersion_cm-1": {"(ζ, 0, 0)": {"ζ = 0": [0, 0, 0, 72, 73, 74, 87, 88, 89, 110, 110, 112, 128, 129, 135, 135, 154, "…", 1244, 1251, 1266, 1266, 1307], "ζ = 3/4*": [40, 50, 55, 64, 70, 75, 79, 84, 89, 101, 106, 112, 119, 128, 138, "…", 1244, 1252, 1255, 1266, 1309], "ζ = 3/2": [48, 54, 61, 64, 67, 77, 78, 82, 93, 95, 108, 113, 117, 130, 134, "…", 1247, 1251, 1261, 1270, 1307]}, "(ζ, ζ, 0)": {"ζ = 0": [0, 0, 0, 72, 73, 74, 87, 88, 89, 110, 110, 112, 128, 129, 135, 135, 154, "…", 1244, 1251, 1266, 1266, 1307], "ζ = 1/3*": [49, 57, 58, 63, 68, 75, 80, 85, 93, 102, 106, 113, 120, 128, 132, "…", 1248, 1250, 1263, 1271, 1304], "ζ = 1/2": [48, 54, 61, 64, 67, 77, 78, 82, 93, 95, 108, 113, 117, 130, 134, "…", 1247, 1251, 1261, 1270, 1307]}, "(0, 0, ζ)": {"ζ = 0": [0, 0, 0, 72, 72, 78, 87, 88, 88, 110, 110, 112, 128, 128, 135, 135, 154, 154, 158, 160, 171, 171, 172, 187, 187, "…", 1191, 1235, 1235, 1251, 1251, 1266, 1314], "ζ = 3/4*": [31, 32, 39, 68, 69, 73, 81, 84, 87, 101, 103, 120, 121, 128, 137, "…", 1238, 1249, 1251, 1266, 1313], "ζ = 3/2": [48, 52, 52, 65, 65, 71, 77, 77, 82, 101, 101, 115, 115, 129, 144, 144, 149, 152, 152, 166, 168, 174, 174, "…", 1189, 1237, 1237, 1249, 1249, 1267, 1312]}}, "density_of_states": {"bin_width_cm-1": 100, "percent_of_modes": [9, 17, 15, 6, 7, 15, 8, 0, 0, 8, 3, 6, 5, 1]}, "mean_frequency_cm-1": 508, "mean_frequency_by_element_cm-1": {"Mg": 276, "Pt": 162, "S": 671, "O": 520}, "debye_temperature_of_the_mean_frequency_K": 975, "widest_gap_cm-1": 213, "branch_groups": [{"branches": 48, "range_cm-1": [0, 353], "kinetic_energy_percent": {"O": 64, "Pt": 18, "S": 12}}, {"branches": 6, "range_cm-1": [409, 432], "kinetic_energy_percent": {"O": 96}}, {"branches": 3, "range_cm-1": [498, 507], "kinetic_energy_percent": {"O": 93}}, {"branches": 3, "range_cm-1": [523, 533], "kinetic_energy_percent": {"O": 89}}, {"branches": 12, "range_cm-1": [566, 607], "kinetic_energy_percent": {"O": 73, "S": 25}}, {"branches": 6, "range_cm-1": [647, 685], "kinetic_energy_percent": {"O": 73, "S": 25}}, {"branches": 3, "range_cm-1": [898, 921], "kinetic_energy_percent": {"O": 75, "S": 25}}, {"branches": 9, "range_cm-1": [929, 1065], "kinetic_energy_percent": {"O": 79, "S": 21}}, {"branches": 6, "range_cm-1": [1121, 1191], "kinetic_energy_percent": {"O": 68, "S": 32}}, {"branches": 5, "range_cm-1": [1233, 1271], "kinetic_energy_percent": {"O": 57, "S": 43}}, {"branches": 1, "range_cm-1": [1303, 1314], "kinetic_energy_percent": {"O": 58, "S": 42}}], "zero_point_energy_meV_per_atom": 94.5, "vibrational_free_energy_meV_per_atom": {"50 K": 94, "100 K": 93, "200 K": 84, "298 K": 70, "600 K": -6, "1000 K": -156}, "vibrational_entropy_J_per_K_mol_atoms": {"50 K": 1.5, "100 K": 4.8, "200 K": 11.4, "298 K": 17.0, "600 K": 30.2, "1000 K": 41.7}, "isochoric_heat_capacity_J_per_K_mol_atoms": {"50 K": 2.9, "100 K": 6.9, "200 K": 12.3, "298 K": 15.9, "600 K": 21.3, "1000 K": 23.4}, "isochoric_specific_heat_at_298_K_J_per_g_K": 0.456, "mean_on_site_force_constant_N_per_m": {"Mg": 122, "Pt": 499, "S": 1166, "O": 372}, "rms_displacement_along_one_axis_at_298_K_Å": {"Mg": 0.091, "Pt": 0.077, "S": 0.082, "O": 0.114}, "rms_displacement_along_one_axis_at_0_K_Å": {"Mg": 0.054, "Pt": 0.03, "S": 0.041, "O": 0.062}, "rms_displacement_by_axis_at_298_K_Å": {"Mg": {"c": 0.088, "perpendicular to c": 0.092}, "Pt": {"c": 0.081, "perpendicular to c": 0.075}, "S": {"c": 0.082, "perpendicular to c": 0.082}, "O": {"c": 0.119, "perpendicular to c": 0.111}}}, "structure": {"cell": {"a": 8.155, "c": 22.857}, "sites": [["Mg", "3a", 0, 0, 0.0006], ["Pt", "3a", 0, 0, 0.2002], ["Pt", "3a", 0, 0, 0.5154], ["Pt", "3a", 0, 0, 0.7141], ["S", "9b", 0.0312, 0.3636, 0.2716], ["S", "9b", 0.0318, 0.653, 0.7766], ["O", "9b", 0.0285, 0.8113, 0.056], ["O", "9b", 0.059, 0.2196, 0.9413], ["O", "9b", 0.1006, 0.2416, 0.5611], ["O", "9b", 0.1013, 0.5342, 0.9184], ["O", "9b", 0.1204, 0.433, 0.328], ["O", "9b", 0.1596, 0.7335, 0.4396], ["O", "9b", 0.1837, 0.7585, 0.8229], ["O", "9b", 0.2143, 0.7799, 0.1296]], "relaxed_in": "r²SCAN", "starting_structure": "a guess, made by putting other elements into another crystal's structure, and relaxing or resizing it with learned potentials"}, "ground_state": {"method": "r²SCAN", "program": "dft", "energy_above_hull_meV_per_atom": 16, "magnetic_order": "ferromagnetic", "kind_of_order_is_decided_in_this_method": false}, "notes_on_the_results": {"notes": ["The zone's boundary is listed only where a wave doubles the cell. The softest mode there has 47% of its kinetic energy on O, 39% on Pt and 12% on S. O moves furthest.", "The forces are those of its calculated ferromagnetic order at 0 K.", "The remaining notes are on the crystal's structure and ground state.", "The magnetic order is undecided, since the lowest states are too close to rank with confidence. The spins lie 8.2 Å or more apart and hardly couple, so they would be paramagnetic at all but the lowest temperatures.", "Without a U, the gap in r²SCAN of a compound with moments on an open d shell can be several times too narrow."]}, "run_times": {"this_property": ["r²SCAN single point, 307 runs (spin-polarised): from 26 s (34 atoms, 4×4×4 k-mesh) to 11 min (68 atoms, 32 k-points) on 16 vCPUs, summing to 12 h.", "PBEsol+U single point (34 atoms, 25 k-points, spin-polarised): 33 s on 4 vCPUs (Intel Xeon).", "PBEsol+U single point (34 atoms, 98 k-points, spin-polarised): 29 s on 16 vCPUs (Intel Xeon).", "PBEsol+U relaxation (34 atoms, 25 k-points, spin-polarised, 8 steps): 27 s on 16 vCPUs (Intel Xeon).", "PBEsol+U single point with band energies, 2 runs (34 atoms, 98 k-points, spin-polarised): 74 s (bands at 47 k-points) and 2.8 min (bands at 45 k-points) on 16 vCPUs (Intel Xeon).", "PBEsol+U DFPT permittivity and Born charges with their ground state (34 atoms, 4×4×4 k-mesh, further k-points of its own for the field's response, spin-polarised): 5.5 min on 16 vCPUs (Intel Xeon).", "phonopy, phonon spectrum and thermal properties from given force constants (34 atoms): 14 s on 4 vCPUs (AMD EPYC).", "phonopy, phonon density of states from given force constants (34 atoms): 7 s on 4 vCPUs (AMD EPYC).", "phonopy, phonon dispersion from given force constants (34 atoms): 2 s on 4 vCPUs (AMD EPYC).", "Together these used 198 vCPU-hours."]}}